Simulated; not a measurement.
{"formula": "Ca2Pt12Ge7", "space_group": "P-3", "property": "plasma frequency and Fermi velocity", "method": {"name": "r²SCAN", "program": "The DFT code and BoltzTraP2 26.3.1", "known_error": "In our tests on 28 metals, its plasma frequencies missed the measured ones by 13% in the median and were mostly too high, most of all in the magnets Fe and FeSn, at 1.7 and 2.6 times the measured."}, "notes": ["BoltzTraP2 interpolated the bands from 2146 irreducible k-points. The sums over the Fermi surface are at 300 K, without spin–orbit coupling. The plasma frequency is Drude's, unscreened. All electrons are taken to have one mean free path λ, which isn't calculated. Correlations that make electrons heavier are left out."], "structure": {"cell": {"a": 10.137, "c": 3.96}, "sites": [["Ca", "2d", "1/3", "2/3", 0.2557], ["Pt", "6g", 0.0664, 0.4475, 0.7523], ["Pt", "6g", 0.1115, 0.2594, 0.2647], ["Ge", "1a", 0, 0, 0], ["Ge", "6g", 0.12, 0.7121, 0.7571]], "relaxed_in": "r²SCAN", "starting_structure": "a guess, made by putting other elements into another crystal's structure, and relaxing or resizing it with learned potentials"}, "values": {"plasma_frequency_eV": 2.69, "rms_fermi_velocity_1e5_m_per_s": 3.44, "resistivity_times_mean_free_path_1e-16_ohm_m2": 26.5, "lowest_plasma_frequency_eV": 2.45, "highest_plasma_frequency_eV": 3.12, "resistivity_times_mean_free_path_along_best_axis_1e-16_ohm_m2": 21.1, "resistivity_times_mean_free_path_along_worst_axis_1e-16_ohm_m2": 30.5}, "ground_state": {"method": "r²SCAN", "program": "dft", "energy_above_hull_meV_per_atom": 4, "magnetic_order": "none"}, "notes_on_the_results": {"notes": ["The plasma frequency is 2.45 eV in the ab plane and 3.12 along c, with a root mean square of 2.69. On their own k-mesh, these sums have 0.39 states per eV and atom at the Fermi level.", "The resistivity times λ is 30.5 × 10⁻¹⁶ Ω m² in the ab plane and 21.1 along c, with a harmonic mean of 26.5."]}, "run_times": {"this_property": ["r²SCAN single point with band energies, 12 runs (21 atoms, 144 k-points): from 16 s (bands at 55 k-points) to 97 s (bands at 439 k-points) on 16 vCPUs, summing to 12 min.", "BoltzTraP2, band interpolation and Boltzmann transport, 5 runs (21 atoms, 7 bands): from 3 s (55 irreducible k-points) to 23 s (2,146 irreducible k-points) on 4 vCPUs (AMD EPYC), summing to 37 s.", "Together these used 3.2 vCPU-hours."]}}